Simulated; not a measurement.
{"material": "C2/c Bi₂Se₃O₁₀(11-1) on I-42d AgAlTe₂(110)", "family": "junctions of semiconductors and insulators", "design": {"substrate": "AgAlTe2", "film": "Bi2Se3O10", "fit": 1}, "method": "One abrupt interface between two stoichiometric slabs in vacuum, at 0 K, with the film strained to the substrate. Indices are on the axes of each space group's standard setting. Each crystal was relaxed beforehand in r²SCAN+rVV10 in VASP. The learned potential PET-MAD ranked its faces and endings, and with D3 chose the arrangement, and but for magnetic metals and some other magnets set the film's thinning and inner displacements and each slab's far face, which DFT holds as they are. r²SCAN+rVV10 in our DFT code (PAW, 480 eV, dipole correction) relaxed up to 6 Å on each side of the interface, and the same atoms of each slab alone, for up to three pairs of endings. The values are those of the pair with the highest work of separation less the cost of its two cuts, which is the potential's less what the bare slabs gain in DFT. Band edges are those of the unstrained bulk crystals in HSE06, plus any spin–orbit shift, lined up by the atoms' potentials in each slab's middle, and followed to the interface along any field there. The spin–orbit shifts of Bi₂Se₃O₁₀ are HSE06's own, on that build. They're how far the whole zone's edges move, against the mean potential, when the coupling is turned on. The spin–orbit shifts of AgAlTe₂ are from r²SCAN in VASP.", "check_against_measurements": {"summary": "The valence offsets were compared with published measurements on 103 pairs, whatever face was measured, and the conduction offsets on 40, many of them derived from measured gaps. They were 0.91 and 0.93 eV off (root mean square). Half of the valence offsets were within 0.38 eV, but 19 missed by over 1 eV, and the worst by 3.9 eV. Sorted afterwards, those with a face that is said to be made neutral by a partly filled plane, or with a warning of a field, did no better than predicting no change, and those with a gap of over 6 eV were about 1.2 eV off. The work and the dipole are unchecked. About a fifth of the library was added after this comparison: most of its magnets, ordered alloys and semimetals, every crystal of over 24 atoms, and those with Pr, Nd or a noble gas.", "properties": {"valence offset": {"bar": "missed, with a mean error in a change of 0.92 eV, against a bar of 0.35 and 1.76 for predicting no change", "least_change_taken_as_resolved": "0.95 eV"}, "conduction offset": {"bar": "missed, with a mean error in a change of 0.70 eV, against a bar of 0.35 and 1.42 for predicting no change", "least_change_taken_as_resolved": "0.95 eV"}}}, "known_limit": "Our DFT code often warns that a k-mesh, which is shifted off Γ, lacks the crystal's symmetry. For 107 bulk crystals with that warning, the HSE06 gaps were within 0.1 eV of VASP's. Its effect on the slabs is untested.", "warnings": ["Only those faces of Bi₂Se₃O₁₀ that have small cells were tried, so it may have one of lower energy.", "Nothing tests how far the two crystals would react in time, or whether this interface could be grown. Other faces, endings or oxygen contents can give very different values."], "caution": "Some of these results are doubtful; see the notes after them.", "substrate": {"formula": "AgAlTe2", "space_group": "I-42d", "lattice_lengths_A": [6.338, 6.338, 12.03], "face": "(110)", "cells_in_the_ending": 1, "outer_planes_before_relaxing": "AgAlTe₂, AgAlTe₂ at 2.3 Å", "on_the_relaxed_bare_face": "each element's outermost atom lies at a depth of 0.0 Å for Te, 1.2 Å for Al and 1.3 Å for Ag", "hse06_gap_eV": 1.96, "r2scan_rvv10_gap_without_spin_orbit_coupling_eV": 1.71, "spin_orbit_coupling_included": true, "bare_ionisation_energy_eV": 5.51, "bare_electron_affinity_eV": 3.55}, "film": {"formula": "Bi2Se3O10", "space_group": "C2/c", "lattice_lengths_A": [15.754, 7.417, 8.029], "face": "(11-1)", "cells_in_the_ending": 1, "outer_planes_before_relaxing": "O, O at 0.9 Å, Se at 1.3 Å, BiO₂ at 1.9 Å (the cut goes through a plane of BiO₃, and leaves it partly filled, with O)", "on_the_relaxed_bare_face": "each element's outermost atom lies at a depth of 0.0 Å for O, 1.3 Å for Se and 1.9 Å for Bi", "note": "The lattice lengths are the unstrained crystal's, and the bare levels the strained film's.", "hse06_gap_eV": 4.45, "r2scan_rvv10_gap_without_spin_orbit_coupling_eV": 3.95, "spin_orbit_coupling_included": true, "bare_ionisation_energy_eV": null, "bare_electron_affinity_eV": null}, "fit": "2 cells of Bi₂Se₃O₁₀(11-1) on 3 of AgAlTe₂(110), with [1-10] along [1-10], in 161.7 Å² and 348 atoms; the film is strained by +4.7% and −3.1% in the plane and +0.1% along its normal", "values": {"valence_offset_eV": -3.49, "conduction_offset_eV": -1.01, "work_of_separation_J_per_m2": 0.52, "shortest_distance_across_A": 1.79, "interface_dipole_eV": null, "alignment": "staggered (type II), with the lower conduction edge in Bi₂Se₃O₁₀ and the higher valence edge in AgAlTe₂"}, "standard_errors": {"work_of_separation_J_per_m2": 0.03, "valence_offset_eV": 0.37, "conduction_offset_eV": 0.37, "interface_dipole_eV": null, "shortest_distance_across_A": 0.01}, "definitions": {"valence_offset_eV": "The film's valence edge less the substrate's.", "conduction_offset_eV": "The film's conduction edge less the substrate's.", "work_of_separation_J_per_m2": "The energy to part the interface into two relaxed slabs, with the film still strained.", "shortest_distance_across_A": "The shortest distance between an atom of the substrate and one of the film.", "interface_dipole_eV": "How far joining raises the film's levels against the substrate's, from where a common vacuum level puts them.", "standard_errors": "Rough allowances for tied endings, a field in a slab, charge in r²SCAN's bands or a semimetal's gap on the k-mesh. They aren't statistical, and leave out the method's own error."}, "search": ["the learned potential PET-MAD, with D3's dispersion, relaxed 64 placings of 2 pairs of endings, and has a work of separation of 0.66 J/m² for this one", "AgAlTe₂ ends, before relaxing and in one cell of its face, in AgAlTe₂, AgAlTe₂ at 2.3 Å", "Bi₂Se₃O₁₀ ends, before relaxing and in one cell of its face, in O, O at 0.9 Å, Se at 1.3 Å, BiO₂ at 1.9 Å (the cut goes through a plane of BiO₃, and leaves it partly filled, with O)"], "other_endings": null, "bonding": "shortest distance across 1.79 Å (O–Al, the film's atom first); contacts within 1.17 times their covalent radii and 0.7 Å of both atoms' shortest: O–Al 2.5 per nm² at 1.79–1.86 Å, Bi–Te 1.2 per nm² at 2.94–3.27 Å", "structure": {"cell_A": [[5.355, 7.187, 0.0], [-17.148, 7.187, 0.0], [0.0, 0.0, 56.0]], "symbols": "Te Ag Al Te Te Ag Al Te Te Ag Al Te Te Ag Al Te Te Ag Al Te Te Ag Al Te Te Ag Al Te Te Ag Al Te Te Ag Al Te Te Ag Al Te Te Ag Al Te Te Ag Al Te Te Ag Al Te Te Ag Al Te Te Ag Al Te Te Ag Al Te Te Ag Al Te Te Ag Al Te Te Ag Al Te Te Ag Al Te Te Ag Al Te Te Ag Al Te Te Ag Al Te Te Ag Al Te Te Ag Al Te Te Ag Al Te Te Ag Al Te O O Se Bi O O O Se O O O O Se Bi O O Bi Se O O O O Se O O O Bi O Se O O Se O Bi O O O Se O O O O Se Bi O O Bi Se O O O O Se O O O Bi O Se O O Se O Bi O O O Se O O O O Se Bi O O Bi Se O O O O Se O O O Bi O Se O O Se O Bi O O O Se O O O O Se Bi O O Bi Se O O O O Se O O O Bi Se O O O O Se Bi O O O Se O O O O Se Bi O O Bi Se O O O O Se O O O Bi O Se O O Se O Bi O O O Se O O O O Se Bi O O Bi Se O O O O Se O O O Bi O Se O O Se O Bi O O O Se O O O O Se Bi O O Bi Se O O O O Se O O O Bi O Se O O Se O Bi O O O Se O O O O Se Bi O O Bi Se O O O O Se O O O Bi Se O O", "substrate_atoms": 108, "positions_from_the_learned_potential_A": [[-9.45, 10.03, 6.57], [-9.99, 7.69, 7.84], [-7.5, 10.99, 7.83], [-12.38, 6.29, 7.22], [-5.67, 9.89, 9.31], [-10.3, 10.65, 9.12], [-5.91, 7.27, 9.4], [-10.5, 13.48, 9.55], [-12.14, 6.36, 11.53], [-6.97, 10.78, 11.62], [-9.65, 7.19, 11.62], [-9.57, 9.81, 11.72], [-10.64, 13.4, 13.77], [-5.9, 7.19, 13.87], [-10.72, 10.78, 13.87], [-5.71, 9.96, 13.96], [-9.46, 9.96, 16.02], [-9.65, 7.19, 16.11], [-6.97, 10.78, 16.11], [-12.25, 6.22, 16.2], [-5.82, 9.81, 18.26], [-10.72, 10.78, 18.35], [-5.9, 7.19, 18.35], [-10.53, 13.55, 18.44], [-12.15, 6.32, 20.48], [-6.99, 10.67, 20.63], [-9.67, 7.21, 20.59], [-9.66, 9.82, 20.73], [-10.54, 13.36, 22.74], [-5.75, 7.58, 22.72], [-10.72, 10.73, 23.02], [-5.89, 10.26, 23.08], [-9.44, 9.76, 25.07], [-10.12, 7.06, 24.55], [-7.28, 10.97, 26.25], [-12.54, 6.34, 25.53], [0.2, 2.84, 6.57], [-0.34, 0.5, 7.84], [2.14, 3.8, 7.83], [2.62, 6.29, 7.22], [-13.17, 9.89, 9.31], [-0.66, 3.46, 9.12], [-13.41, 7.27, 9.4], [-0.85, 6.29, 9.55], [2.86, 6.36, 11.53], [2.68, 3.59, 11.62], [0.0, 0.0, 11.62], [0.08, 2.62, 11.72], [-0.99, 6.22, 13.77], [-13.4, 7.19, 13.87], [-1.07, 3.59, 13.87], [-13.21, 9.96, 13.96], [0.19, 2.77, 16.02], [0.0, 0.0, 16.11], [2.68, 3.59, 16.11], [2.76, 6.22, 16.2], [-13.32, 9.81, 18.26], [-1.07, 3.59, 18.35], [-13.4, 7.19, 18.35], [-0.89, 6.36, 18.44], [2.9, 6.3, 20.46], [-14.38, 10.69, 20.75], [-11.76, 14.32, 20.63], [0.12, 2.58, 20.63], [-0.86, 6.21, 22.6], [-13.21, 7.12, 22.94], [-1.21, 3.62, 22.67], [-13.25, 9.92, 23.18], [-0.21, 2.88, 24.91], [4.73, 7.32, 24.37], [2.3, 3.66, 25.19], [2.56, 6.18, 25.48], [-1.94, 10.03, 6.57], [-2.49, 7.69, 7.84], [-5.36, 3.8, 7.83], [-4.88, 6.29, 7.22], [-3.52, 2.7, 9.31], [-8.16, 3.46, 9.12], [1.59, 7.27, 9.4], [-8.35, 6.29, 9.55], [-4.64, 6.36, 11.53], [-4.82, 3.59, 11.62], [-2.15, 7.19, 11.62], [-2.07, 9.81, 11.72], [-8.5, 6.22, 13.77], [1.6, 7.19, 13.87], [-3.22, 10.78, 13.87], [-3.56, 2.77, 13.96], [-1.96, 9.96, 16.02], [-2.15, 7.19, 16.11], [-4.82, 3.59, 16.11], [-4.74, 6.22, 16.2], [-3.67, 2.62, 18.26], [-8.57, 3.59, 18.35], [1.6, 7.19, 18.35], [-8.39, 6.36, 18.44], [-4.64, 6.37, 20.48], [-4.88, 3.6, 20.58], [-2.15, 7.21, 20.57], [-2.11, 9.82, 20.65], [-8.35, 6.25, 22.63], [1.91, 6.97, 22.97], [-3.43, 10.83, 22.72], [-3.62, 2.65, 22.84], [-2.03, 10.04, 24.82], [-2.65, 7.37, 24.31], [-4.94, 3.81, 24.81], [-5.0, 6.33, 25.07], [-0.21, 8.84, 49.43], [-5.52, 7.38, 48.83], [-5.74, 2.46, 48.05], [-4.11, 9.14, 47.52], [-7.87, 7.54, 47.58], [-11.66, 5.85, 47.62], [-1.8, 8.96, 47.23], [-6.38, 6.72, 47.59], [-6.22, 10.33, 47.04], [0.7, 8.82, 46.85], [-9.33, 4.31, 47.36], [-3.55, 4.32, 46.75], [-10.89, 4.67, 46.83], [-8.47, 9.09, 46.15], [-5.48, 7.66, 46.33], [-3.73, 9.23, 45.35], [-0.73, 7.44, 45.4], [-3.75, 4.89, 45.22], [-10.85, 5.11, 45.24], [-5.31, 5.19, 44.76], [-9.81, 7.87, 44.67], [-2.97, 6.33, 44.97], [-2.56, 10.37, 44.67], [-7.45, 7.09, 44.59], [-3.12, 3.68, 44.26], [-1.25, 9.37, 44.29], [-5.28, 7.58, 44.09], [-6.49, 9.52, 43.95], [-8.86, 6.81, 43.63], [-3.37, 10.55, 43.2], [-0.59, 6.85, 43.12], [-6.28, 10.58, 42.64], [-8.74, 7.86, 42.32], [-3.97, 2.61, 42.21], [-2.86, 7.87, 42.14], [-6.25, 6.55, 42.1], [-7.74, 10.42, 41.77], [-1.46, 6.99, 41.69], [-6.34, 3.85, 41.67], [-5.38, 9.5, 41.59], [-4.03, 5.06, 41.51], [-9.38, 5.03, 41.24], [-5.65, 5.28, 41.22], [-3.18, 9.84, 41.09], [-0.53, 8.28, 40.92], [-3.59, 2.44, 39.97], [-6.83, 8.05, 39.8], [-9.73, 5.44, 39.68], [-6.0, 5.69, 39.66], [-11.35, 5.64, 39.39], [-4.64, 8.4, 39.28], [-9.04, 6.87, 39.24], [-2.66, 3.72, 39.2], [-2.28, 7.47, 39.1], [-9.12, 4.17, 38.79], [-7.16, 10.03, 38.75], [-0.15, 8.11, 38.69], [-6.62, 2.86, 38.56], [-3.74, 7.31, 38.23], [-3.58, 3.77, 37.77], [-6.58, 7.43, 37.69], [-6.42, 3.88, 37.21], [-3.53, 8.34, 36.89], [-4.65, 10.28, 36.78], [-8.9, 8.35, 36.71], [-1.04, 7.04, 36.67], [-7.88, 3.72, 36.34], [-7.5, 7.48, 36.26], [-7.02, 11.52, 36.24], [-5.52, 2.8, 36.16], [-10.07, 5.55, 36.08], [-4.17, 5.51, 35.81], [-11.69, 5.76, 35.79], [-3.33, 3.14, 35.66], [-6.57, 8.77, 35.49], [-4.27, 10.11, 34.54], [-1.62, 8.54, 34.37], [-4.52, 5.92, 34.25], [-0.78, 6.17, 34.23], [-6.13, 6.13, 33.96], [0.57, 8.89, 33.85], [-3.83, 7.36, 33.81], [-8.7, 4.21, 33.77], [-8.32, 7.96, 33.67], [-3.91, 4.66, 33.36], [-7.3, 3.33, 33.32], [-6.19, 8.59, 33.26], [-7.3, 10.53, 33.13], [-9.78, 7.8, 32.8], [-9.65, 4.3, 32.36], [-1.45, 7.87, 32.23], [-7.22, 11.66, 31.9], [-9.59, 8.89, 31.48], [-4.93, 3.64, 31.44], [-3.78, 8.9, 31.36], [-7.02, 7.55, 31.08], [-2.75, 4.02, 30.85], [-2.46, 7.95, 30.89], [-7.21, 4.83, 30.78], [-6.31, 10.71, 30.74], [-4.89, 5.93, 30.64], [-9.83, 6.15, 30.36], [-6.48, 6.22, 30.22], [-4.03, 10.91, 30.24], [-1.55, 9.24, 30.04], [-4.82, 3.43, 29.01], [-7.91, 9.36, 29.55], [-10.33, 6.48, 28.83], [-6.77, 6.47, 28.65], [-1.21, 6.79, 28.34], [-5.74, 9.21, 28.92], [-9.77, 7.92, 28.24], [-3.92, 4.3, 27.79], [-3.46, 9.48, 27.91], [-10.02, 5.16, 27.93], [-8.09, 10.93, 27.87], [-1.02, 9.06, 27.93], [-4.98, 8.88, 27.43], [-4.48, 3.28, 26.5], [-5.76, 10.09, 26.44], [-11.47, 8.84, 49.43], [-16.77, 7.38, 48.83], [-11.63, 9.65, 48.05], [-15.36, 9.14, 47.52], [3.38, 7.54, 47.58], [-0.41, 5.85, 47.62], [-13.05, 8.96, 47.23], [4.88, 6.72, 47.59], [-0.32, 3.14, 47.04], [-10.56, 8.82, 46.85], [1.92, 4.31, 47.36], [-9.45, 11.51, 46.75], [0.36, 4.67, 46.83], [-2.57, 1.91, 46.15], [-16.73, 7.66, 46.33], [-14.98, 9.23, 45.35], [-11.98, 7.44, 45.4], [-9.64, 12.08, 45.22], [0.4, 5.11, 45.24], [-11.2, 12.37, 44.76], [1.44, 7.87, 44.67], [-14.23, 6.33, 44.97], [-13.81, 10.37, 44.67], [3.8, 7.09, 44.59], [-9.02, 10.87, 44.26], [-12.5, 9.37, 44.29], [-16.53, 7.58, 44.09], [-0.59, 2.33, 43.95], [2.39, 6.81, 43.63], [-14.62, 10.55, 43.2], [-11.84, 6.85, 43.12], [-0.39, 3.39, 42.64], [2.51, 7.86, 42.32], [-9.86, 9.8, 42.21], [-14.11, 7.87, 42.14], [-12.14, 13.74, 42.1], [-1.84, 3.23, 41.77], [-12.71, 6.99, 41.69], [-12.24, 11.03, 41.67], [0.52, 2.31, 41.59], [-9.93, 12.25, 41.51], [1.87, 5.03, 41.24], [-11.54, 12.47, 41.22], [-14.44, 9.84, 41.09], [-11.78, 8.28, 40.92], [-9.48, 9.63, 39.97], [-0.94, 0.86, 39.8], [1.52, 5.44, 39.68], [-11.89, 12.87, 39.66], [-0.09, 5.64, 39.39], [-15.89, 8.4, 39.28], [2.21, 6.87, 39.24], [-8.55, 10.91, 39.2], [-13.53, 7.47, 39.1], [2.13, 4.17, 38.79], [-1.26, 2.84, 38.75], [-11.4, 8.11, 38.69], [-12.52, 10.05, 38.56], [-14.99, 7.31, 38.23], [-9.47, 10.96, 37.77], [4.67, 7.43, 37.69], [-12.32, 11.07, 37.21], [-14.78, 8.34, 36.89], [1.24, 3.1, 36.78], [2.35, 8.35, 36.71], [-12.29, 7.04, 36.67], [-13.78, 10.91, 36.34], [3.75, 7.48, 36.26], [-1.13, 4.33, 36.24], [-11.42, 9.99, 36.16], [1.18, 5.55, 36.08], [-10.07, 12.7, 35.81], [-0.44, 5.76, 35.79], [-9.22, 10.33, 35.66], [-0.68, 1.58, 35.49], [1.63, 2.93, 34.54], [-12.87, 8.54, 34.37], [-10.41, 13.11, 34.25], [-12.03, 6.17, 34.23], [-12.03, 13.32, 33.96], [-10.68, 8.89, 33.85], [-15.08, 7.36, 33.81], [2.55, 4.21, 33.77], [2.94, 7.96, 33.67], [-9.81, 11.85, 33.36], [-13.19, 10.52, 33.32], [-0.29, 1.41, 33.26], [-1.41, 3.35, 33.13], [1.48, 7.8, 32.8], [1.6, 4.35, 32.34], [-12.66, 8.03, 32.19], [-1.35, 4.38, 31.82], [-3.7, 1.67, 31.46], [-10.84, 10.81, 31.4], [-15.06, 8.98, 31.32], [4.2, 7.64, 31.15], [-8.65, 11.34, 30.95], [-13.7, 8.04, 30.85], [-13.22, 12.16, 30.67], [-0.39, 3.34, 30.72], [-10.84, 13.2, 30.68], [0.59, 6.08, 30.34], [-12.41, 13.53, 30.25], [1.84, 3.77, 30.26], [-12.88, 9.3, 29.93], [-10.38, 10.65, 29.17], [-1.77, 2.11, 29.4], [0.39, 6.42, 28.74], [4.48, 6.8, 28.71], [-12.0, 6.77, 28.92], [0.52, 2.21, 28.55], [1.08, 7.91, 28.38], [-9.6, 12.02, 28.37], [-14.5, 7.86, 28.23], [0.94, 5.12, 27.94], [-2.35, 3.71, 27.96], [-12.42, 8.62, 27.75], [-15.74, 8.6, 27.32], [-10.47, 12.23, 27.03], [-14.61, 9.86, 26.72]], "relaxed_positions_A": [[-9.45, 10.03, 6.57], [-9.99, 7.69, 7.84], [-7.5, 10.99, 7.83], [-12.38, 6.29, 7.22], [-5.67, 9.89, 9.31], [-10.3, 10.65, 9.12], [-5.91, 7.27, 9.4], [-10.5, 13.48, 9.55], [-12.14, 6.36, 11.53], [-6.97, 10.78, 11.62], [-9.65, 7.19, 11.62], [-9.57, 9.81, 11.72], [-10.64, 13.4, 13.77], [-5.9, 7.19, 13.87], [-10.72, 10.78, 13.87], [-5.71, 9.96, 13.96], [-9.46, 9.96, 16.02], [-9.65, 7.19, 16.11], [-6.97, 10.78, 16.11], [-12.25, 6.22, 16.2], [-5.82, 9.81, 18.26], [-10.72, 10.78, 18.35], [-5.9, 7.19, 18.35], [-10.53, 13.55, 18.44], [-12.13, 6.29, 20.47], [-7.0, 10.65, 20.65], [-9.66, 7.18, 20.59], [-9.67, 9.8, 20.74], [-10.61, 13.38, 22.78], [-5.77, 7.55, 22.77], [-10.76, 10.73, 22.96], [-5.98, 10.26, 23.21], [-9.58, 9.85, 25.14], [-10.0, 7.21, 24.54], [-7.14, 10.78, 26.05], [-12.43, 6.2, 25.24], [0.2, 2.84, 6.57], [-0.34, 0.5, 7.84], [2.14, 3.8, 7.83], [2.62, 6.29, 7.22], [-13.17, 9.89, 9.31], [-0.66, 3.46, 9.12], [-13.41, 7.27, 9.4], [-0.85, 6.29, 9.55], [2.86, 6.36, 11.53], [2.68, 3.59, 11.62], [0.0, 0.0, 11.62], [0.08, 2.62, 11.72], [-0.99, 6.22, 13.77], [-13.4, 7.19, 13.87], [-1.07, 3.59, 13.87], [-13.21, 9.96, 13.96], [0.19, 2.77, 16.02], [0.0, 0.0, 16.11], [2.68, 3.59, 16.11], [2.76, 6.22, 16.2], [-13.32, 9.81, 18.26], [-1.07, 3.59, 18.35], [-13.4, 7.19, 18.35], [-0.89, 6.36, 18.44], [2.88, 6.31, 20.5], [-14.42, 10.71, 20.68], [-11.78, 14.33, 20.6], [0.1, 2.59, 20.66], [-0.89, 6.22, 22.64], [-13.38, 7.25, 22.72], [-1.25, 3.61, 22.67], [-13.3, 9.97, 23.16], [-0.28, 2.91, 24.96], [4.63, 7.37, 24.33], [2.24, 3.73, 25.11], [2.51, 6.24, 25.54], [-1.94, 10.03, 6.57], [-2.49, 7.69, 7.84], [-5.36, 3.8, 7.83], [-4.88, 6.29, 7.22], [-3.52, 2.7, 9.31], [-8.16, 3.46, 9.12], [1.59, 7.27, 9.4], [-8.35, 6.29, 9.55], [-4.64, 6.36, 11.53], [-4.82, 3.59, 11.62], [-2.15, 7.19, 11.62], [-2.07, 9.81, 11.72], [-8.5, 6.22, 13.77], [1.6, 7.19, 13.87], [-3.22, 10.78, 13.87], [-3.56, 2.77, 13.96], [-1.96, 9.96, 16.02], [-2.15, 7.19, 16.11], [-4.82, 3.59, 16.11], [-4.74, 6.22, 16.2], [-3.67, 2.62, 18.26], [-8.57, 3.59, 18.35], [1.6, 7.19, 18.35], [-8.39, 6.36, 18.44], [-4.66, 6.38, 20.52], [-4.97, 3.62, 20.52], [-2.16, 7.19, 20.57], [-2.2, 9.81, 20.71], [-8.35, 6.2, 22.65], [1.89, 7.01, 23.0], [-3.49, 10.8, 22.8], [-3.67, 2.65, 22.79], [-2.03, 10.03, 24.92], [-2.64, 7.37, 24.4], [-4.91, 3.78, 24.78], [-4.99, 6.29, 25.14], [-0.22, 8.81, 49.34], [-5.52, 7.36, 48.75], [-5.74, 2.43, 47.97], [-4.11, 9.11, 47.44], [-7.87, 7.51, 47.5], [-11.66, 5.83, 47.54], [-1.8, 8.94, 47.14], [-6.38, 6.69, 47.51], [-6.22, 10.3, 46.96], [0.7, 8.79, 46.77], [-9.34, 4.28, 47.27], [-3.55, 4.3, 46.66], [-10.89, 4.64, 46.75], [-8.47, 9.07, 46.07], [-5.48, 7.63, 46.25], [-3.73, 9.2, 45.27], [-0.73, 7.41, 45.32], [-3.75, 4.86, 45.14], [-10.85, 5.08, 45.15], [-5.31, 5.16, 44.68], [-9.81, 7.85, 44.59], [-2.98, 6.3, 44.89], [-2.56, 10.34, 44.58], [-7.46, 7.07, 44.5], [-3.12, 3.66, 44.17], [-1.25, 9.35, 44.21], [-5.28, 7.55, 44.01], [-6.49, 9.5, 43.87], [-8.86, 6.78, 43.55], [-3.37, 10.53, 43.11], [-0.59, 6.83, 43.04], [-6.28, 10.56, 42.56], [-8.74, 7.83, 42.24], [-3.97, 2.58, 42.13], [-2.86, 7.84, 42.05], [-6.25, 6.52, 42.02], [-7.74, 10.39, 41.68], [-1.46, 6.97, 41.61], [-6.34, 3.82, 41.58], [-5.38, 9.47, 41.5], [-4.03, 5.04, 41.42], [-9.38, 5.0, 41.16], [-5.65, 5.25, 41.14], [-3.18, 9.82, 41.01], [-0.53, 8.25, 40.84], [-3.59, 2.41, 39.89], [-6.83, 8.02, 39.72], [-9.73, 5.41, 39.59], [-6.0, 5.66, 39.57], [-11.35, 5.62, 39.31], [-4.64, 8.38, 39.2], [-9.04, 6.84, 39.15], [-2.66, 3.69, 39.11], [-2.28, 7.45, 39.02], [-9.12, 4.15, 38.71], [-7.16, 10.0, 38.67], [-0.15, 8.08, 38.61], [-6.62, 2.83, 38.48], [-3.74, 7.29, 38.15], [-3.58, 3.75, 37.69], [-6.58, 7.4, 37.6], [-6.43, 3.86, 37.13], [-3.53, 8.32, 36.81], [-4.65, 10.26, 36.69], [-8.9, 8.33, 36.62], [-1.04, 7.01, 36.59], [-7.88, 3.69, 36.25], [-7.5, 7.45, 36.18], [-7.02, 11.49, 36.15], [-5.52, 2.77, 36.07], [-10.07, 5.53, 35.99], [-4.17, 5.49, 35.73], [-11.69, 5.74, 35.71], [-3.33, 3.12, 35.58], [-6.57, 8.74, 35.41], [-4.27, 10.09, 34.46], [-1.62, 8.51, 34.28], [-4.52, 5.9, 34.16], [-0.78, 6.15, 34.14], [-6.13, 6.1, 33.88], [0.57, 8.86, 33.77], [-3.83, 7.33, 33.72], [-8.7, 4.18, 33.68], [-8.32, 7.93, 33.59], [-3.91, 4.63, 33.28], [-7.3, 3.3, 33.24], [-6.19, 8.57, 33.17], [-7.31, 10.51, 33.05], [-9.78, 7.78, 32.72], [-9.63, 4.32, 32.29], [-1.45, 7.81, 32.19], [-7.21, 11.65, 31.81], [-9.62, 8.84, 31.39], [-4.91, 3.59, 31.23], [-3.74, 8.93, 31.33], [-7.02, 7.55, 31.08], [-2.73, 4.02, 30.75], [-2.43, 7.99, 30.82], [-7.19, 4.83, 30.72], [-6.26, 10.74, 30.68], [-4.87, 5.95, 30.59], [-9.84, 6.15, 30.28], [-6.46, 6.23, 30.19], [-4.03, 10.9, 30.14], [-1.47, 9.24, 30.03], [-4.81, 3.43, 28.93], [-7.88, 9.36, 29.43], [-10.2, 6.48, 28.7], [-6.76, 6.52, 28.63], [-1.15, 6.77, 28.41], [-5.65, 9.16, 28.95], [-9.48, 7.85, 28.13], [-3.87, 4.34, 27.7], [-3.37, 9.36, 27.99], [-9.89, 5.1, 27.89], [-7.91, 10.89, 27.73], [-0.95, 9.03, 27.84], [-4.88, 8.75, 27.48], [-4.43, 3.23, 26.47], [-5.63, 9.91, 26.46], [-11.47, 8.81, 49.34], [-16.77, 7.36, 48.75], [-11.63, 9.62, 47.97], [-15.36, 9.11, 47.44], [3.38, 7.51, 47.5], [-0.41, 5.83, 47.54], [-13.05, 8.94, 47.14], [4.87, 6.69, 47.51], [-0.32, 3.12, 46.96], [-10.56, 8.79, 46.77], [1.92, 4.28, 47.27], [-9.45, 11.49, 46.66], [0.36, 4.64, 46.75], [-2.57, 1.88, 46.07], [-16.73, 7.63, 46.25], [-14.98, 9.2, 45.27], [-11.98, 7.41, 45.32], [-9.65, 12.05, 45.14], [0.4, 5.08, 45.15], [-11.21, 12.35, 44.68], [1.44, 7.85, 44.59], [-14.23, 6.3, 44.89], [-13.82, 10.34, 44.58], [3.8, 7.07, 44.5], [-9.02, 10.85, 44.17], [-12.5, 9.35, 44.21], [-16.53, 7.55, 44.01], [-0.59, 2.31, 43.87], [2.39, 6.78, 43.55], [-14.62, 10.53, 43.11], [-11.84, 6.83, 43.04], [-0.39, 3.37, 42.56], [2.51, 7.83, 42.24], [-9.87, 9.77, 42.13], [-14.11, 7.84, 42.05], [-12.15, 13.71, 42.02], [-1.84, 3.21, 41.68], [-12.71, 6.97, 41.61], [-12.24, 11.01, 41.58], [0.51, 2.29, 41.5], [-9.93, 12.23, 41.42], [1.87, 5.0, 41.16], [-11.54, 12.44, 41.14], [-14.44, 9.82, 41.01], [-11.78, 8.25, 40.84], [-9.48, 9.6, 39.89], [-0.94, 0.84, 39.72], [1.52, 5.41, 39.59], [-11.89, 12.85, 39.57], [-0.1, 5.62, 39.31], [-15.89, 8.38, 39.2], [2.21, 6.84, 39.15], [-8.55, 10.88, 39.11], [-13.53, 7.45, 39.02], [2.13, 4.15, 38.71], [-1.26, 2.82, 38.67], [-11.4, 8.08, 38.61], [-12.52, 10.02, 38.48], [-14.99, 7.29, 38.15], [-9.47, 10.93, 37.69], [4.67, 7.4, 37.6], [-12.32, 11.04, 37.13], [-14.78, 8.32, 36.81], [1.24, 3.07, 36.69], [2.35, 8.33, 36.62], [-12.29, 7.01, 36.59], [-13.78, 10.88, 36.25], [3.75, 7.45, 36.18], [-1.13, 4.31, 36.15], [-11.42, 9.96, 36.07], [1.18, 5.53, 35.99], [-10.07, 12.68, 35.73], [-0.44, 5.74, 35.71], [-9.22, 10.31, 35.58], [-0.68, 1.55, 35.41], [1.62, 2.9, 34.46], [-12.87, 8.51, 34.28], [-10.41, 13.08, 34.16], [-12.03, 6.15, 34.14], [-12.03, 13.29, 33.88], [-10.68, 8.86, 33.77], [-15.08, 7.33, 33.72], [2.55, 4.18, 33.68], [2.93, 7.93, 33.59], [-9.81, 11.82, 33.28], [-13.2, 10.49, 33.24], [-0.29, 1.38, 33.17], [-1.41, 3.32, 33.05], [1.47, 7.78, 32.72], [1.62, 4.32, 32.27], [-12.66, 7.9, 32.19], [-1.34, 4.34, 31.7], [-3.69, 1.62, 31.39], [-10.9, 10.72, 31.14], [-14.99, 8.94, 31.22], [4.34, 7.7, 31.01], [-8.6, 11.32, 30.87], [-13.56, 8.12, 30.75], [-13.18, 12.22, 30.61], [-0.35, 3.31, 30.62], [-10.77, 13.16, 30.46], [0.71, 6.03, 30.35], [-12.33, 13.55, 30.12], [1.89, 3.74, 30.16], [-12.72, 9.45, 30.06], [-10.2, 10.64, 29.03], [-1.56, 2.06, 29.09], [0.46, 6.38, 28.75], [4.51, 6.82, 28.58], [-11.84, 6.85, 28.66], [0.64, 2.18, 28.45], [1.17, 7.85, 28.37], [-9.35, 12.06, 28.3], [-14.34, 7.9, 28.12], [0.94, 5.03, 27.99], [-2.29, 3.78, 27.87], [-12.3, 8.44, 27.13], [-15.61, 8.54, 27.19], [-10.25, 12.42, 27.03], [-14.57, 9.82, 26.56]], "largest_force_eV_per_A": 0.061}, "notes_on_the_results": {"warnings": ["Bi₂Se₃O₁₀'s bare levels, and so the dipole, are those of its partly filled plane, and may be far from a real surface's. So may the line-up, where the crystals hardly bond.", "The joined cell has rearranged, moving an atom of O in Bi₂Se₃O₁₀ by 1.5 Å, and another search could end elsewhere.", "Alone, the slab of Bi₂Se₃O₁₀ has rearranged, moving an atom of O by 2.3 Å. Its bare levels are that slab's, and the work is measured against it.", "The comparison with measurements had no search of the whole zone, and took every spin–orbit shift from r²SCAN, so it doesn't test how the edges of Bi₂Se₃O₁₀ are found here.", "Another pair of endings ties with the first, in this ranking or in the potential's alone, so its values could have come first."], "why_null": "Values of bare_ionisation_energy_eV, bare_electron_affinity_eV, interface_dipole_eV and other_endings that aren't known to be sound are left out."}, "run_times": ["structure search with the learned potential PET-MAD and D3 (348 atoms): 2,297 s on 16 vCPUs (AMD EPYC).", "r²SCAN+rVV10 potentials and edges of a bulk crystal in our DFT code, 2 runs (8 to 30 atoms): 5 to 12 s each on 16 vCPUs (AMD EPYC).", "HSE06 band edges of a bulk crystal in our DFT code (8 atoms): 17 s on 16 vCPUs (AMD EPYC).", "HSE06 band edges of a bulk crystal in our DFT code (30 atoms): 10 s on 60 vCPUs (AMD EPYC).", "r²SCAN+rVV10 relaxation of a slab in our DFT code, 3 runs (348 atoms): 1,575 to 3,768 s each on 60 vCPUs (Intel Xeon).", "r²SCAN+rVV10 single point of a slab in our DFT code, 2 runs (348 atoms): 724 to 775 s each on 60 vCPUs (Intel Xeon).", "r²SCAN+rVV10 relaxation of a slab in our DFT code, 3 runs (108 to 240 atoms): 176 to 422 s each on 16 vCPUs (AMD EPYC).", "r²SCAN+rVV10 single point of a slab in our DFT code, 3 runs (108 to 240 atoms): 210 to 573 s each on 16 vCPUs (AMD EPYC).", "HSE06 band edges of AgAlTe₂, at listed points and over the zone, in our DFT code (8 atoms): 18 s on 16 vCPUs (AMD EPYC).", "HSE06 band edges of Bi₂Se₃O₁₀, at listed points and over the zone, in our DFT code (30 atoms): 31 s on 16 vCPUs (Intel Xeon).", "HSE06 band edges of Bi₂Se₃O₁₀ over the zone, without and with spin–orbit coupling, each started from r²SCAN, in our DFT code (30 atoms): 659 s on 16 vCPUs (Intel Xeon)."]}